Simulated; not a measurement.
{"series": "Ordered monolayers: R–SH → RS* + ½ H₂; bare Mo(110); 3.58 molecules per nm²", "what_changes": "the tail", "about": "These values are gathered from the members' own records, and the series may have further members that aren't given here. A pair of members is compared in the methods that have both. The methods disagree on it if two put it in opposite orders, each by more than any stated margin, and it's otherwise too close to tell if one is within that margin. Signs are counted likewise. A percentage is null where the mean size is within the margin. Agreement between methods doesn't show that they're right.", "quantities": [{"quantity": "the energy of the equation, per molecule, in eV", "methods_and_checks": ["Plane-wave PAW DFT in VASP 6.6.1, at 0 K with no vibrations. rev-vdW-DF2 relaxed the structures, and r²SCAN+rVV10, optB88-vdW and BEEF-vdW are single points on those. These calculations missed our marks against measured monolayers, as their changes of work function are off by 69 to 87%, mostly too negative, and their energies are unchecked. A second, harder search of 55 random layers found a packing over 0.1 eV lower for 3 of them, by up to 0.3 eV (16%). It moved their changes of work function, which depend strongly on the packing, by about 0.14 eV (12%) on average, and by up to 1.6 eV."], "members": [{"member": "R = ethyl", "rev-vdW-DF2": -2.64, "r²SCAN+rVV10": -2.8, "optB88-vdW": -2.62, "BEEF-vdW": -2.29}, {"member": "R = butyl", "rev-vdW-DF2": -2.79, "r²SCAN+rVV10": -2.95, "optB88-vdW": -2.84, "BEEF-vdW": -2.41}, {"member": "R = 1H,1H,2H,2H-perfluorohexyl", "rev-vdW-DF2": -2.83, "r²SCAN+rVV10": -3.1, "optB88-vdW": -3.02, "BEEF-vdW": -2.62}, {"member": "R = pentafluorophenyl", "rev-vdW-DF2": -2.72, "r²SCAN+rVV10": -2.97, "optB88-vdW": -2.84, "BEEF-vdW": -2.49}, {"member": "R = phenyl", "note": "A ring has leant over, and binds the metal through its own carbons, so its values are unlike an upright layer's, which in BEEF-vdW is often the lower.", "rev-vdW-DF2": -3.37, "r²SCAN+rVV10": -3.57, "optB88-vdW": -3.23, "BEEF-vdW": -2.57}, {"member": "R = benzyl", "note": "A ring has leant over, and binds the metal through its own carbons, so its values are unlike an upright layer's, which in BEEF-vdW is often the lower.", "rev-vdW-DF2": -3.33, "r²SCAN+rVV10": -3.53, "optB88-vdW": -3.22, "BEEF-vdW": -2.43}, {"member": "R = octyl", "rev-vdW-DF2": -3.14, "r²SCAN+rVV10": -3.3, "optB88-vdW": -3.31, "BEEF-vdW": -2.74}, {"member": "R = 1H,1H,2H,2H-perfluorodecyl", "rev-vdW-DF2": -3.07, "r²SCAN+rVV10": -3.38, "optB88-vdW": -3.48, "BEEF-vdW": -2.93}, {"member": "R = 11-aminoundecyl", "rev-vdW-DF2": -3.5, "r²SCAN+rVV10": -3.66, "optB88-vdW": -3.8, "BEEF-vdW": -3.05}, {"member": "R = 11-hydroxyundecyl", "rev-vdW-DF2": -3.5, "r²SCAN+rVV10": -3.67, "optB88-vdW": -3.8, "BEEF-vdW": -3.05}, {"member": "R = undec-10-enyl", "rev-vdW-DF2": -3.35, "r²SCAN+rVV10": -3.52, "optB88-vdW": -3.62, "BEEF-vdW": -2.94}, {"member": "R = undecyl", "rev-vdW-DF2": -3.38, "r²SCAN+rVV10": -3.53, "optB88-vdW": -3.65, "BEEF-vdW": -2.95}, {"member": "R = 12,12,12-trifluorododecyl", "rev-vdW-DF2": -3.48, "r²SCAN+rVV10": -3.68, "optB88-vdW": -3.82, "BEEF-vdW": -3.07}, {"member": "R = biphenyl-4-yl", "rev-vdW-DF2": -3.22, "r²SCAN+rVV10": -3.42, "optB88-vdW": -3.41, "BEEF-vdW": -2.62}, {"member": "R = dodecyl", "rev-vdW-DF2": -3.47, "r²SCAN+rVV10": -3.62, "optB88-vdW": -3.78, "BEEF-vdW": -3.05}, {"member": "R = octadecyl", "rev-vdW-DF2": -4.01, "r²SCAN+rVV10": -4.17, "optB88-vdW": -4.55, "BEEF-vdW": -3.43}], "agreement": {"margin": 0.1, "all methods": {"on_each_member's_sign": {"agree": 16, "disagree": 0}, "on_each_pair's_order": {"agree": 78, "disagree": 9, "too_close_to_tell": 33}}, "r²SCAN+rVV10 against rev-vdW-DF2": {"on_each_member's_sign": {"agree": 16, "disagree": 0}, "on_each_pair's_order": {"agree": 94, "disagree": 0, "too_close_to_tell": 26}, "mean_difference": -0.192, "mean_absolute_difference_as_percent_of_the_mean_size": 5.9, "mean_absolute_difference_in_changes_between_members_as_percent_of_their_mean_size": 12.1}, "optB88-vdW against rev-vdW-DF2": {"on_each_member's_sign": {"agree": 16, "disagree": 0}, "on_each_pair's_order": {"agree": 93, "disagree": 4, "too_close_to_tell": 23}, "mean_difference": -0.199, "mean_absolute_difference_as_percent_of_the_mean_size": 7.2, "mean_absolute_difference_in_changes_between_members_as_percent_of_their_mean_size": 52.2}, "BEEF-vdW against rev-vdW-DF2": {"on_each_member's_sign": {"agree": 16, "disagree": 0}, "on_each_pair's_order": {"agree": 83, "disagree": 7, "too_close_to_tell": 30}, "mean_difference": 0.448, "mean_absolute_difference_as_percent_of_the_mean_size": 13.8, "mean_absolute_difference_in_changes_between_members_as_percent_of_their_mean_size": 53.3}}}, {"quantity": "the change of work function, in eV", "methods_and_checks": ["Plane-wave PAW DFT in VASP 6.6.1, at 0 K with no vibrations. rev-vdW-DF2 relaxed the structures, and r²SCAN+rVV10, optB88-vdW and BEEF-vdW are single points on those. These calculations missed our marks against measured monolayers, as their changes of work function are off by 69 to 87%, mostly too negative, and their energies are unchecked. A second, harder search of 55 random layers found a packing over 0.1 eV lower for 3 of them, by up to 0.3 eV (16%). It moved their changes of work function, which depend strongly on the packing, by about 0.14 eV (12%) on average, and by up to 1.6 eV."], "members": [{"member": "R = ethyl", "rev-vdW-DF2": -1.7, "r²SCAN+rVV10": -1.79, "optB88-vdW": -1.68, "BEEF-vdW": -1.52}, {"member": "R = butyl", "rev-vdW-DF2": -1.55, "r²SCAN+rVV10": -1.62, "optB88-vdW": -1.52, "BEEF-vdW": -1.41}, {"member": "R = 1H,1H,2H,2H-perfluorohexyl", "rev-vdW-DF2": 0.09, "r²SCAN+rVV10": 0.02, "optB88-vdW": 0.13, "BEEF-vdW": 0.25}, {"member": "R = pentafluorophenyl", "rev-vdW-DF2": 0.21, "r²SCAN+rVV10": 0.11, "optB88-vdW": 0.27, "BEEF-vdW": 0.41}, {"member": "R = phenyl", "note": "A ring has leant over, and binds the metal through its own carbons, so its values are unlike an upright layer's, which in BEEF-vdW is often the lower.", "rev-vdW-DF2": -1.58, "r²SCAN+rVV10": -1.64, "optB88-vdW": -1.54, "BEEF-vdW": -1.41}, {"member": "R = benzyl", "note": "A ring has leant over, and binds the metal through its own carbons, so its values are unlike an upright layer's, which in BEEF-vdW is often the lower.", "rev-vdW-DF2": -1.51, "r²SCAN+rVV10": -1.59, "optB88-vdW": -1.47, "BEEF-vdW": -1.34}, {"member": "R = octyl", "rev-vdW-DF2": -1.6, "r²SCAN+rVV10": -1.67, "optB88-vdW": -1.56, "BEEF-vdW": -1.46}, {"member": "R = 1H,1H,2H,2H-perfluorodecyl", "rev-vdW-DF2": -0.05, "r²SCAN+rVV10": -0.11, "optB88-vdW": 0.0, "BEEF-vdW": 0.12}, {"member": "R = 11-aminoundecyl", "rev-vdW-DF2": -2.39, "r²SCAN+rVV10": -2.46, "optB88-vdW": -2.36, "BEEF-vdW": -2.22}, {"member": "R = 11-hydroxyundecyl", "rev-vdW-DF2": -1.37, "r²SCAN+rVV10": -1.43, "optB88-vdW": -1.34, "BEEF-vdW": -1.22}, {"member": "R = undec-10-enyl", "rev-vdW-DF2": -1.32, "r²SCAN+rVV10": -1.38, "optB88-vdW": -1.3, "BEEF-vdW": -1.19}, {"member": "R = undecyl", "rev-vdW-DF2": -1.52, "r²SCAN+rVV10": -1.59, "optB88-vdW": -1.49, "BEEF-vdW": -1.38}, {"member": "R = 12,12,12-trifluorododecyl", "rev-vdW-DF2": -0.81, "r²SCAN+rVV10": -0.86, "optB88-vdW": -0.77, "BEEF-vdW": -0.66}, {"member": "R = biphenyl-4-yl", "rev-vdW-DF2": -1.21, "r²SCAN+rVV10": -1.28, "optB88-vdW": -1.18, "BEEF-vdW": -1.06}, {"member": "R = dodecyl", "rev-vdW-DF2": -1.6, "r²SCAN+rVV10": -1.67, "optB88-vdW": -1.57, "BEEF-vdW": -1.46}, {"member": "R = octadecyl", "rev-vdW-DF2": -1.62, "r²SCAN+rVV10": -1.68, "optB88-vdW": -1.58, "BEEF-vdW": -1.47}], "agreement": {"margin": 0.3, "all methods": {"on_each_member's_sign": {"agree": 13, "disagree": 0, "too_close_to_tell": 3}, "on_each_pair's_order": {"agree": 70, "disagree": 0, "too_close_to_tell": 50}}, "r²SCAN+rVV10 against rev-vdW-DF2": {"on_each_member's_sign": {"agree": 13, "disagree": 0, "too_close_to_tell": 3}, "on_each_pair's_order": {"agree": 71, "disagree": 0, "too_close_to_tell": 49}, "mean_difference": -0.0694, "mean_absolute_difference_as_percent_of_the_mean_size": 5.5, "mean_absolute_difference_in_changes_between_members_as_percent_of_their_mean_size": 1.7}, "optB88-vdW against rev-vdW-DF2": {"on_each_member's_sign": {"agree": 13, "disagree": 0, "too_close_to_tell": 3}, "on_each_pair's_order": {"agree": 71, "disagree": 0, "too_close_to_tell": 49}, "mean_difference": 0.0356, "mean_absolute_difference_as_percent_of_the_mean_size": 2.8, "mean_absolute_difference_in_changes_between_members_as_percent_of_their_mean_size": 1.5}, "BEEF-vdW against rev-vdW-DF2": {"on_each_member's_sign": {"agree": 13, "disagree": 0, "too_close_to_tell": 3}, "on_each_pair's_order": {"agree": 70, "disagree": 0, "too_close_to_tell": 50}, "mean_difference": 0.157, "mean_absolute_difference_as_percent_of_the_mean_size": 12.5, "mean_absolute_difference_in_changes_between_members_as_percent_of_their_mean_size": 2.8}}}]}